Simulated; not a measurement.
{"series": "The slip by [1 0 0] on (0 0 1) in C49 crystals", "what_changes": "the crystal", "about": "These values are gathered from the members' own records, and the series may have further members that aren't given here. A pair of members is compared in the methods that have both. The methods disagree on it if two put it in opposite orders, each by more than any stated margin, and it's otherwise too close to tell if one is within that margin. Signs are counted likewise. A percentage is null where the mean size is within the margin. Agreement between methods doesn't show that they're right.", "quantities": [{"quantity": "the highest energy on the straight path, in mJ/m²", "methods_and_checks": ["r²SCAN relaxed a member in the DFT code, with plane waves and PAW, and any other functional is a single point on that structure, scaled to its own volume but for HSE06 and TASK. The energy of slip hasn't been checked against measurements."], "members": [{"member": "TiSi2", "r2SCAN": 1904.0, "PBEsol": 1984.0, "RPBE": 1703.0, "LDA": 2052.0}, {"member": "ZrSi2", "r2SCAN": 1941.0, "PBEsol": 2057.0, "RPBE": 1785.0, "LDA": 2105.0}, {"member": "HfSi2", "r2SCAN": 1859.0, "PBEsol": 1946.0, "RPBE": 1653.0, "LDA": 2017.0}], "agreement": {"margin": 5.0, "all methods": {"on_each_member's_sign": {"agree": 3, "disagree": 0}, "on_each_pair's_order": {"agree": 3, "disagree": 0}}, "PBEsol against r2SCAN": {"on_each_member's_sign": {"agree": 3, "disagree": 0}, "on_each_pair's_order": {"agree": 3, "disagree": 0}, "mean_difference": 94.3, "mean_absolute_difference_as_percent_of_the_mean_size": 5.0, "mean_absolute_difference_in_changes_between_members_as_percent_of_their_mean_size": 43.9}, "RPBE against r2SCAN": {"on_each_member's_sign": {"agree": 3, "disagree": 0}, "on_each_pair's_order": {"agree": 3, "disagree": 0}, "mean_difference": -188.0, "mean_absolute_difference_as_percent_of_the_mean_size": 9.9, "mean_absolute_difference_in_changes_between_members_as_percent_of_their_mean_size": 61.0}, "LDA against r2SCAN": {"on_each_member's_sign": {"agree": 3, "disagree": 0}, "on_each_pair's_order": {"agree": 3, "disagree": 0}, "mean_difference": 157.0, "mean_absolute_difference_as_percent_of_the_mean_size": 8.2, "mean_absolute_difference_in_changes_between_members_as_percent_of_their_mean_size": 19.5}}}, {"quantity": "the highest energy on the path that relaxes sideways, in mJ/m²", "methods_and_checks": ["r²SCAN relaxed a member in the DFT code, with plane waves and PAW, and any other functional is a single point on that structure, scaled to its own volume but for HSE06 and TASK. The energy of slip hasn't been checked against measurements."], "members": [{"member": "TiSi2", "r2SCAN": 1471.0, "PBEsol": 1484.0, "RPBE": 1305.0, "LDA": 1540.0}, {"member": "ZrSi2", "r2SCAN": 1368.0, "PBEsol": 1392.0, "RPBE": 1253.0, "LDA": 1427.0}, {"member": "HfSi2", "r2SCAN": 1375.0, "PBEsol": 1390.0, "RPBE": 1209.0, "LDA": 1452.0}], "agreement": {"margin": 5.0, "all methods": {"on_each_member's_sign": {"agree": 3, "disagree": 0}, "on_each_pair's_order": {"agree": 2, "disagree": 1}}, "PBEsol against r2SCAN": {"on_each_member's_sign": {"agree": 3, "disagree": 0}, "on_each_pair's_order": {"agree": 2, "disagree": 0, "too_close_to_tell": 1}, "mean_difference": 17.3, "mean_absolute_difference_as_percent_of_the_mean_size": 1.2, "mean_absolute_difference_in_changes_between_members_as_percent_of_their_mean_size": 10.7}, "RPBE against r2SCAN": {"on_each_member's_sign": {"agree": 3, "disagree": 0}, "on_each_pair's_order": {"agree": 2, "disagree": 1}, "mean_difference": -149.0, "mean_absolute_difference_as_percent_of_the_mean_size": 10.6, "mean_absolute_difference_in_changes_between_members_as_percent_of_their_mean_size": 49.5}, "LDA against r2SCAN": {"on_each_member's_sign": {"agree": 3, "disagree": 0}, "on_each_pair's_order": {"agree": 3, "disagree": 0}, "mean_difference": 68.3, "mean_absolute_difference_as_percent_of_the_mean_size": 4.9, "mean_absolute_difference_in_changes_between_members_as_percent_of_their_mean_size": 17.5}}}]}